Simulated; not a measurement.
{"series": "Paramagnetic pairs with an interstitial C in silicon, at the charge 0", "what_changes": "its partner (a small v is a vacancy)", "about": "These values are gathered from the members' own records, and the series may have further members that aren't given here. A pair of members is compared in the methods that have both. The methods disagree on it if two put it in opposite orders, each by more than any stated margin, and it's otherwise too close to tell if one is within that margin. Signs are counted likewise. A percentage is null where the mean size is within the margin. Agreement between methods doesn't show that they're right.", "quantities": [{"quantity": "the principal hyperfine coupling of ²⁹Si, for the shell and along the axis where it's largest in HSE06, in MHz", "methods_and_checks": ["These are calculated by DFT in VASP, in HSE06, a dielectric-dependent PBE0, r²SCAN and PBEsol, all at HSE06's static structure, with no spin–orbit coupling. Even in the hybrids, a small isotropic part can be off by tens of per cent or more for that reason, as each record's tests on radicals show. Each cell has one k-point. For the same spin density a coupling goes as 1/S. Against measured couplings, HSE06's median error in size was 7% for nuclei other than transition-metal guests' own, which passed our check, and 39% for those, which missed it: d³ and d⁵ ions were too small, and the d⁷ and d⁸ ions of Co, Ni and Cu too large."], "members": [{"member": "Al_Si, S = 1/2", "note": "In PBEsol this coupling differs between the one k-point and a mesh by 12% of the larger.", "HSE06": -47.6, "DD-PBE0": -47.7, "r²SCAN": -50.7, "PBEsol": -43.6}, {"member": "As_Si, S = 1/2", "note": "its one k-point may be rough", "HSE06": -44.3, "DD-PBE0": -44.6, "r²SCAN": -49.6, "PBEsol": -41.1}, {"member": "Au_Si, S = 3/2", "note": "another state is close. In PBEsol this coupling differs between the one k-point and a mesh by 16% of the larger.", "HSE06": -66.8, "DD-PBE0": -57.0, "r²SCAN": -64.8, "PBEsol": -46.7}, {"member": "B_Si, S = 1/2", "HSE06": -140.0, "DD-PBE0": -136.0, "r²SCAN": -143.0, "PBEsol": -129.0}, {"member": "C_Si, S = 1", "note": "another state is close", "HSE06": -46.0, "DD-PBE0": -48.9, "r²SCAN": -48.4, "PBEsol": -50.5}, {"member": "F_i, S = 1/2", "note": "its one k-point may be rough. In PBEsol this coupling differs between the one k-point and a mesh by 20% of the larger.", "HSE06": -51.7, "DD-PBE0": -50.6, "r²SCAN": -56.1, "PBEsol": -39.0}, {"member": "Ga_Si, S = 1/2", "HSE06": -49.1, "DD-PBE0": -49.5, "r²SCAN": -51.9, "PBEsol": -48.2}, {"member": "H_i, S = 1/2", "note": "In PBEsol this coupling differs between the one k-point and a mesh by 14% of the larger.", "HSE06": -262.0, "DD-PBE0": -224.0, "r²SCAN": -288.0, "PBEsol": -180.0}, {"member": "In_Si, S = 1/2", "note": "its one k-point may be rough. In PBEsol this coupling differs between the one k-point and a mesh by 26% of the larger.", "HSE06": -55.9, "DD-PBE0": -55.2, "r²SCAN": -60.6, "PBEsol": -37.8}, {"member": "N_i, S = 1/2", "note": "In PBEsol this coupling differs between the one k-point and a mesh by 12% of the larger.", "HSE06": -62.9, "DD-PBE0": -63.1, "r²SCAN": -66.0, "PBEsol": -56.7}, {"member": "Sb_Si, S = 1/2", "note": "In PBEsol this coupling differs between the one k-point and a mesh by 17% of the larger.", "HSE06": -208.0, "DD-PBE0": -177.0, "r²SCAN": -232.0, "PBEsol": -140.0}], "agreement": {"margin": 1.0, "all methods": {"on_each_member's_sign": {"agree": 11, "disagree": 0}, "on_each_pair's_order": {"agree": 40, "disagree": 15}}, "DD-PBE0 against HSE06": {"on_each_member's_sign": {"agree": 11, "disagree": 0}, "on_each_pair's_order": {"agree": 52, "disagree": 2, "too_close_to_tell": 1}, "mean_difference": 7.34, "mean_absolute_difference_as_percent_of_the_mean_size": 8.6, "mean_absolute_difference_in_changes_between_members_as_percent_of_their_mean_size": 18.0}, "r²SCAN against HSE06": {"on_each_member's_sign": {"agree": 11, "disagree": 0}, "on_each_pair's_order": {"agree": 53, "disagree": 2}, "mean_difference": -6.98, "mean_absolute_difference_as_percent_of_the_mean_size": 7.8, "mean_absolute_difference_in_changes_between_members_as_percent_of_their_mean_size": 11.6}, "PBEsol against HSE06": {"on_each_member's_sign": {"agree": 11, "disagree": 0}, "on_each_pair's_order": {"agree": 41, "disagree": 14}, "mean_difference": 20.2, "mean_absolute_difference_as_percent_of_the_mean_size": 22.3, "mean_absolute_difference_in_changes_between_members_as_percent_of_their_mean_size": 38.2}}}]}